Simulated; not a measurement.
{"film": "amorphous In–Ga oxide (In:Ga = 1:2)", "defect": "an added H₂ molecule", "series": "H₂ molecules in amorphous In–Ga oxide (In:Ga = 1:2), from site to site", "method": "Plane-wave PAW DFT in our DFT code, at the one k-point (¼, ¼, ¼) and at the film's own fixed lattice. r²SCAN found the structures, with the middle of a smooth cutoff at 330 eV in the searches and then at 540 eV. HSE06, DD-PBE0 and HISS are single points at those structures, at 510 eV. DD-PBE0 has 1/ε∞ = 0.284 of exact exchange, by the film's calculated ε∞, and HISS is a double range-separated hybrid. An even number of electrons was relaxed without spin, and then tested for a lower magnetic state in r²SCAN, but in the hybrids only at saddles with a narrow gap. \"HSE06, relaxed\" is no single point, but has each structure converged again in HSE06. At each charge DFT relaxed starting structures about the site, and for a full shell that stayed there a learned potential proposed more. The lowest form at the site was taken, which needn't be the lowest in the cell. Where hops were searched, it then settled, step by step, into any lower minimum that it reaches with its electrons kept, either over less than 0.2 eV or, if that minimum is no hop away, by a way no higher than its lowest hop. Values are for the settled form unless they say otherwise. Only intact H₂ was searched, and a split pair may lie lower. Its turning is treated as a harmonic vibration, which is crude in a wide void. A hop moves an O or H by over 1.5 Å to another site, or changes what an H is bonded to. It keeps any trapped electrons at every minimum and saddle on its way, and in r²SCAN has a barrier back of at least 0.15 eV. Its barrier is r²SCAN's highest saddle over the start, with no zero-point energy or correction for images. Where it has several, those within 0.1 eV of that one were tested too, and some lower ones, as where its prefactor is large. Its rate adds the waiting time over any of them that lengthens the wait by a quarter or more in some method. An untested one may still be the slowest. A rate is along that one way, and counts no time in any minimum but the start. A hop's end may fall further. A single hop may be undone, so these aren't the activation energies of diffusion. Climbing-image nudged elastic bands (NEBs) ran towards the likeliest neighbouring minima. A saddle was sought at each hump, and any that converged was relaxed down both sides, until saddles, or NEBs with no hump, joined the two ends, or a few rounds had run. The lowest hops found are given, with each sort of end in turn. Rates are from harmonic transition-state theory with quantum modes and no thermal expansion, times Skodje and Truhlar's tunnelling factor for a parabolic barrier. A prefactor is one saddle's rate divided by exp(−barrier/kT), so it includes the zero-point energy, which the barrier leaves out. Every method's rate has r²SCAN's prefactor, in which any other mode within 15 cm⁻¹ of zero counts as 15. The modes are the whole cell's, at the lower cutoff. Structures and charges are r²SCAN's. In, Ga and Zn count as bonded to O within 2.65, 2.35 and 2.5 Å, and to H within 2.45, 2.2 and 2.25. A bond to O is broken or made if it passes that by 0.15 Å on both sides. Coordinates are in Å from the O, the vacant site, the H or the middle of two H.", "film's_making": "The film is modelled by 8 cubic, periodic and stoichiometric cells of 180 atoms, with no surface and no hydrogen of their own. A learned potential cooled each from a melt, at 10 K/ps from 1,900 to 700 K, at no pressure. r²SCAN relaxed the cells to zero pressure, though a cube keeps a shear stress of about 1 GPa, and aged them: it put a vacancy (neutral, and +2) or a proton at each O, or a hydride beside each metal atom, relaxed, undid that and relaxed again, and kept any form that was over 0.04 eV lower with no O–O or metal–metal bond. A wider search can still find lower ones. A sputtered or ALD film isn't made so, and its structure may differ.", "known_errors": "At 34 sites r²SCAN's search was repeated with twice the effort and another seed. Of their 50 lowest barriers, 37 stayed within 0.05 eV. The rest moved by a median of 24%, and three several-fold, mostly as the defect began in another form. At the full cutoff and with opposite finite differences, 12 hops' r²SCAN prefactors moved by 0.08 of a decade (root mean square; 20%), but the harmonic approximation itself wasn't tested. Converged again in cells eight times as large, in r²SCAN at the lower cutoff, 61 barriers moved by 0.10 eV (root mean square; 12% of their mean), and most where the defect rearranges the film widely. Nine more had saddles whose filled level lay over r²SCAN's conduction edge or within 0.3 eV of it, and at least four of those ionised. Even with their electrons kept at the defect, the nine fell by 25% on average (17% in HSE06 at those structures), and two by over 75%. At the same structures, 31 r²SCAN barriers differed in VASP by 0.05 eV (root mean square; 6%). Against the RPA at the same structures, 36 barriers of defects with H were on average 12% lower in r²SCAN, and 7 to 8% in HSE06 and DD-PBE0, while HISS's scattered by 12%. For 24 of bare vacancies, the root mean square difference was 5% in HSE06 and DD-PBE0, 10% in r²SCAN and 14% in HISS.", "lab_check": "We found no measured barrier or rate that is known to be this defect's, so these values are unchecked. Models of films' anneals and transistors' drift that were built on like calculations have missed their tests against measurements.", "cell": {"atoms": "In24 Ga48 O108", "side_Å": 13.1, "film's_density_g/cm³": 5.82}, "site": "cell 4, site 116, an O that was chosen beside its cell's widest void", "charges": [{"charge": "0", "start": {"hydrogen_is": "H₂", "hydrogen": [{"nearest_O_Å": 2.188, "other_H_Å": 0.744, "Bader_charge_e": 0.02}, {"nearest_O_Å": 2.409, "other_H_Å": 0.744, "Bader_charge_e": -0.04}]}, "search": "33 relaxations at neighbouring places, 32 NEBs and 34 saddles", "hops": [{"hop": "from H₂ to one H on metal and a hydroxyl", "saddles_on_the_way": 1, "H_moves_Å": [0.99, 0.79], "film's_change": {"furthest_move": "Ga by 0.78 Å", "move_over_0.5_Å": "1 Ga", "bonds_broken": "1 Ga–O", "bonds_made": "1 In–O"}, "saddle": {"its_unstable_mode_moves_most": "H", "hydrogen": [{"nearest_O_Å": 1.275, "next_O_Å": 2.65, "between_those_O_Å": 2.74, "nearest_O's_metals": "Ga at 1.89 Å (4 O), Ga at 2.03 Å (5 O), Ga at 2.17 Å (6 O)", "other_H_Å": 0.979, "Bader_charge_e": 0.41}, {"nearest_O_Å": 2.251, "its_metals": "Ga at 1.85 Å (4 O)", "other_H_Å": 0.979, "Bader_charge_e": -0.42}], "atoms_within_3.5_Å_of_the_moving_H_xyz": "H 0.00 0.00 0.00; H 0.30 -0.93 -0.01; O -0.50 1.17 0.01; Ga 0.01 1.88 1.69; Ga -2.46 0.66 0.07; O -1.93 -0.34 1.79; O 2.34 1.02 -0.73; Ga 0.96 2.34 -1.10; Ga 1.45 -2.36 0.23; O 0.68 0.53 2.67; O 0.25 1.48 -2.71; O 1.72 -2.05 -1.69; Ga 2.85 -0.63 -1.29; O 0.70 -2.57 1.88; O -3.05 -1.15 -0.35; O -2.67 1.48 -1.58; O 1.15 3.12 0.95", "imaginary_wavenumber_cm⁻¹": 758}, "end": {"hydrogen_is": "one H on metal and a hydroxyl", "hydrogen": [{"nearest_O_Å": 0.995, "next_O_Å": 2.65, "between_those_O_Å": 2.97, "nearest_O's_metals": "Ga at 1.93 Å (4 O), Ga at 2.12 Å (5 O), Ga at 2.25 Å (6 O)", "other_H_Å": 1.542, "Bader_charge_e": 0.59}, {"nearest_O_Å": 2.519, "its_metals": "Ga at 1.62 Å (4 O)", "other_H_Å": 1.542, "Bader_charge_e": -0.47}]}, "end_over_the_start_eV": {"r²SCAN": 0.64, "HSE06": 0.6, "DD-PBE0": 0.6, "HISS": 0.65, "HSE06, relaxed": 0.59}, "barrier_eV": {"r²SCAN": 0.92, "HSE06": 0.98, "DD-PBE0": 1.01, "HISS": 1.12, "HSE06, relaxed": 0.97}, "barrier's_range_across_methods": {"eV": 0.2, "percent_of_their_mean": 20}, "zero-point_change_eV": -0.05, "rates": {"100 °C": {"prefactor_THz": 11.0, "log10_of_the_rate_per_second": {"r²SCAN": 0.6, "HSE06": -0.2, "DD-PBE0": -0.6, "HISS": -2.2, "HSE06, relaxed": -0.1}, "range_in_decades": 2.7, "H's_rate_over_D's": 2.8}, "250 °C": {"prefactor_THz": 4.7, "log10_of_the_rate_per_second": {"r²SCAN": 3.8, "HSE06": 3.2, "DD-PBE0": 2.9, "HISS": 1.8, "HSE06, relaxed": 3.3}, "range_in_decades": 1.9, "H's_rate_over_D's": 2.3}, "400 °C": {"prefactor_THz": 2.9, "log10_of_the_rate_per_second": {"r²SCAN": 5.5, "HSE06": 5.1, "DD-PBE0": 4.9, "HISS": 4.0, "HSE06, relaxed": 5.2}, "range_in_decades": 1.5, "H's_rate_over_D's": 2.1}}}, {"hop": "from H₂ to one H on metal and a hydroxyl", "saddles_on_the_way": 1, "H_moves_Å": [0.9, 2.09], "film's_change": {"furthest_move": "Ga by 0.82 Å", "move_over_0.5_Å": "1 Ga", "bonds_broken": "2 Ga–O", "bonds_made": "2 In–O and 1 Ga–O"}, "saddle": {"its_unstable_mode_moves_most": "H", "hydrogen": [{"nearest_O_Å": 2.207, "its_metals": "Ga at 1.82 Å (4 O)", "other_H_Å": 0.991, "Bader_charge_e": -0.41}, {"nearest_O_Å": 1.222, "next_O_Å": 2.54, "between_those_O_Å": 3.27, "nearest_O's_metals": "In at 2.11 Å (6 O), In at 2.19 Å (6 O), In at 2.22 Å (6 O)", "other_H_Å": 0.991, "Bader_charge_e": 0.41}], "atoms_within_3.5_Å_of_the_moving_H_xyz": "H 0.00 0.00 0.00; H 0.35 0.71 0.60; O -0.56 -0.90 -0.60; Ga 2.06 0.21 0.98; In -0.03 -2.13 1.17; In -2.06 0.32 -1.44; O 2.27 0.70 -0.91; O 1.94 -1.63 0.52; O -1.83 -1.09 1.93; O -2.42 1.52 0.36; O -0.63 1.20 -2.75; In 1.36 0.66 -2.73; O 1.54 0.28 2.73; Ga -2.18 0.74 2.17; In -0.82 -2.56 -2.01; O 1.18 -1.66 -2.70", "imaginary_wavenumber_cm⁻¹": 763}, "end": {"hydrogen_is": "one H on metal and a hydroxyl", "hydrogen": [{"nearest_O_Å": 2.539, "its_metals": "Ga at 1.58 Å (4 O)", "other_H_Å": 2.297, "Bader_charge_e": -0.41}, {"nearest_O_Å": 0.968, "next_O_Å": 2.27, "between_those_O_Å": 2.77, "nearest_O's_metals": "In at 2.14 Å (6 O), In at 2.23 Å (6 O), In at 2.28 Å (6 O)", "other_H_Å": 2.297, "Bader_charge_e": 0.58}]}, "end_over_the_start_eV": {"r²SCAN": 0.72, "HSE06": 0.69, "DD-PBE0": 0.68, "HISS": 0.68, "HSE06, relaxed": 0.68}, "barrier_eV": {"r²SCAN": 1.05, "HSE06": 1.09, "DD-PBE0": 1.11, "HISS": 1.19, "HSE06, relaxed": 1.08}, "barrier's_range_across_methods": {"eV": 0.13, "percent_of_their_mean": 12}, "zero-point_change_eV": -0.03, "rates": {"100 °C": {"prefactor_THz": 9.4, "log10_of_the_rate_per_second": {"r²SCAN": -1.3, "HSE06": -1.7, "DD-PBE0": -2.0, "HISS": -3.1, "HSE06, relaxed": -1.6}, "range_in_decades": 1.8, "H's_rate_over_D's": 2.5}, "250 °C": {"prefactor_THz": 4.5, "log10_of_the_rate_per_second": {"r²SCAN": 2.5, "HSE06": 2.2, "DD-PBE0": 2.0, "HISS": 1.2, "HSE06, relaxed": 2.2}, "range_in_decades": 1.3, "H's_rate_over_D's": 2.3}, "400 °C": {"prefactor_THz": 2.9, "log10_of_the_rate_per_second": {"r²SCAN": 4.6, "HSE06": 4.3, "DD-PBE0": 4.2, "HISS": 3.6, "HSE06, relaxed": 4.4}, "range_in_decades": 1.0, "H's_rate_over_D's": 2.1}}}, {"hop": "H₂ moves to another place", "saddles_on_the_way": 1, "H_moves_Å": [3.82, 4.39], "film's_change": {"furthest_move": "O by 0.82 Å", "move_over_0.5_Å": "1 O and 1 Ga", "bonds_broken": "1 In–O and 1 Ga–O"}, "saddle": {"its_unstable_mode_moves_most": "H", "hydrogen": [{"nearest_O_Å": 2.144, "its_metals": "In at 2.41 Å (6 O)", "other_H_Å": 0.742, "Bader_charge_e": 0.0}, {"nearest_O_Å": 1.95, "other_H_Å": 0.742, "Bader_charge_e": -0.02}], "atoms_within_3.5_Å_of_the_moving_H_xyz": "H 0.00 0.00 0.00; H 0.42 -0.37 0.49; O -1.19 1.52 0.93; O 1.49 -0.74 -1.52; O -1.45 -1.69 -0.48; In -2.03 -0.40 1.22; Ga 0.04 -1.96 -1.55; O 1.67 0.19 1.87; Ga 0.34 1.51 2.01; O 1.37 2.54 0.78; In 2.82 1.13 0.26; O 0.48 1.82 -2.43; Ga 0.95 0.20 -3.09; O -1.02 -1.86 2.54; Ga -1.84 2.83 -0.13; O 1.26 -3.23 -0.32", "imaginary_wavenumber_cm⁻¹": 190}, "end": {"hydrogen_is": "H₂", "hydrogen": [{"nearest_O_Å": 2.182, "its_metals": "In at 2.21 Å (5 O)", "other_H_Å": 0.759, "Bader_charge_e": -0.18}, {"nearest_O_Å": 1.735, "other_H_Å": 0.759, "Bader_charge_e": 0.14}]}, "end_over_the_start_eV": {"r²SCAN": 0.89, "HSE06": 0.85, "DD-PBE0": 0.85, "HISS": 0.84, "HSE06, relaxed": 0.85}, "barrier_eV": {"r²SCAN": 1.1, "HSE06": 1.03, "DD-PBE0": 1.02, "HISS": 1.01, "HSE06, relaxed": 1.03}, "barrier's_range_across_methods": {"eV": 0.09, "percent_of_their_mean": 9}, "zero-point_change_eV": 0.07, "rates": {"100 °C": {"prefactor_THz": 0.28, "log10_of_the_rate_per_second": {"r²SCAN": -3.4, "HSE06": -2.5, "DD-PBE0": -2.4, "HISS": -2.2, "HSE06, relaxed": -2.4}, "range_in_decades": 1.2, "H's_rate_over_D's": 0.9}, "250 °C": {"prefactor_THz": 0.43, "log10_of_the_rate_per_second": {"r²SCAN": 1.1, "HSE06": 1.7, "DD-PBE0": 1.8, "HISS": 1.9, "HSE06, relaxed": 1.7}, "range_in_decades": 0.9, "H's_rate_over_D's": 1.0}, "400 °C": {"prefactor_THz": 0.51, "log10_of_the_rate_per_second": {"r²SCAN": 3.5, "HSE06": 4.0, "DD-PBE0": 4.0, "HISS": 4.2, "HSE06, relaxed": 4.0}, "range_in_decades": 0.7, "H's_rate_over_D's": 1.1}}}]}], "note_on_the_runs": "A run of rough relaxations has up to four, with the time of all and the steps of the longest.", "run_times": ["rough r²SCAN relaxations of a search, in our DFT code, 9 runs (182 atoms): 112 to 470 s each on 8 vCPUs (AMD EPYC).", "rough r²SCAN bands, with their saddles and descents, in our DFT code, 32 runs (182 atoms): 255 to 4,478 s each on 8 vCPUs (AMD EPYC, Intel Xeon).", "r²SCAN saddle search and single point, in our DFT code, 3 runs (182 atoms): 300 to 497 s each on 8 vCPUs (AMD EPYC, Intel Xeon).", "single points in HSE06, DD-PBE0, HISS, with the search for lower states, in our DFT code, 6 runs (182 atoms): 42 to 55 s each on one H100.", "HSE06 saddle search and single point, in our DFT code, 3 runs (182 atoms): 30 to 39 s each on one H100.", "r²SCAN relaxation and single point, in our DFT code, 3 runs (182 atoms): 282 to 400 s each on 8 vCPUs (Intel Xeon).", "HSE06 relaxation and single point, in our DFT code, 3 runs (182 atoms): 26 to 27 s each on one H100.", "the whole cell's rough r²SCAN force constants, by finite differences, in our DFT code, 4 runs (182 atoms): 204 to 217 s each on one H100."]}